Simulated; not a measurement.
{"formula": "Cs2CrTe3O12", "space_group": "R-3m", "property": "band gap", "method": {"name": "HSE06, without phonons or spin–orbit coupling, but for the values that name the coupling", "program": "dft", "known_error": "In our tests on 44 magnetic insulators of 3d metals, HSE06 missed the measured gap, mostly an edge of absorption, by 0.7 eV on average, and was usually too wide."}, "notes": ["Whether the gap is direct is judged in the zone of the magnetic cell, which is twice as large as the crystal's primitive cell and folds its bands.", "HSE06 can hold up moments and open a false gap in a compound that is really a metal, as many with one d electron or a mixed valence are.", "That is with the moments along c, and is only an estimate, since a magnet's band edges may be other states in the two methods.", "The remaining notes are on the crystal's structure and ground state.", "r²SCAN can choose the wrong magnetic order, or give one to a crystal that really has none."], "caution": "The crystal's structure or ground state is in some doubt; see the notes after the results.", "values": {"band_gap_eV": 2.28, "gap_type": "indirect", "least_direct_gap_eV": 2.45, "band_gap_with_spin_orbit_eV": 2.28}, "structure": {"cell": {"a": 7.207, "c": 17.225}, "sites": [["Cs", "6c", 0, 0, 0.3708], ["Cr", "3a", 0, 0, 0], ["Te", "9d", 0.5, 0, 0.5], ["O", "18h", 0.127, 0.873, 0.9386], ["O", "18h", 0.1303, 0.8697, 0.1933]], "relaxed_in": "r²SCAN", "starting_structure": "a guess, made by putting other elements into another crystal's structure, and relaxing or resizing it with learned potentials"}, "ground_state": {"method": "r²SCAN", "program": "dft", "energy_above_hull_meV_per_atom": 0, "band_gap_eV": 0.41, "band_gap_with_spin_orbit_eV": 0.41, "magnetic_order": "antiferromagnetic"}, "notes_on_the_results": {"notes": ["Spin–orbit coupling doesn't change the gap in r²SCAN on this structure, and so is taken not to change HSE06's.", "The remaining notes are on the crystal's structure and ground state.", "In its magnetic order, a distortion strains the crystal by up to 0.4% and shifts atoms by up to 0.03 Å, which is averaged out in the structure that is given."]}, "run_times": {"this_property": ["HSE06 single point with band energies (36 atoms, 15 k-points, bands at 5 k-points, spin-polarised): 48 s on 16 vCPUs (AMD EPYC)."]}}